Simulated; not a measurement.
{"reaction": "ZnCl2 + N2H4 → Zn(NH2NH)Cl + HCl", "what": "Protolysis in the gas: the NH2NH of N2H4 takes the place of Cl on Zn, and that leaves with its H.", "about": "One reaction of two uncharged molecules in the gas. The first is a precursor for atomic layer or chemical vapour deposition, a fragment of one or the product of its earlier exchanges, and the other a co-reactant, etchant, by-product or radical that it may meet. Such reactions run where doses overlap, and are only analogues of those on a surface. The reaction was listed by rule, so the same pair may react faster in another way, and its molecules may never have been made. Each is taken as a monomer, though some, such as BH3 and many of Al's, dimerise. Formulas show which atoms are joined, and no multiple bonds.", "method": {"program": "PySCF 2.15.1, in Gaussian basis sets with density fitting. Elements beyond Kr have scalar-relativistic core potentials, and lighter ones no relativity.", "search": "The learned potential OrbMol-v2 searched each molecule's shapes, conformers and spins. It sought the path from random guesses with the bonds half made, and by drawing the free molecules together, and followed each saddle down on both sides. Isomers of one complex are taken to interconvert freely.", "structures": "The lowest few forms of each molecule and the lowest path's saddles were relaxed in ωB97X-D3(BJ), in def2-TZVP with def2-SVP on C and H. So were that path's intermediates, and the reactants' complex and the deepest one where the potential binds them by over 34 kJ/mol, in one whole spin. That functional also gave the harmonic vibrations (by finite differences), the dipoles, the Mayer bond orders and the Hirshfeld charges, whose free atoms are spherical, spin-restricted Hartree–Fock ones.", "energies": "Single points on those structures in def2-TZVPD, with no counterpoise correction. ωB97M-V is the main method, and each molecule has the spin that is lowest in it. Open shells are unrestricted, and so is a singlet saddle, pair's complex or molecule with a partly filled d shell, where ωB97X-D3(BJ) finds that lower. Those states were tested for stability only in that functional, from which the others start. The d⁰ molecules of Cr, Ru and Os were tested too, unless a doubt says otherwise, but are taken as open shells only where all four functionals prefer that by 8 kJ/mol or more, since exact exchange favours it. Other singlet molecules are restricted and untested. r²SCAN has no exact exchange, and usually puts barriers too low. Spin–orbit coupling is left out, but for the levels of free O, OH and halogen atoms, which are from separate first-order PBE0 runs in our DFT code.", "CCSD(T)": "On restricted Hartree–Fock orbitals with a frozen core, in def2-TZVPP, plus MP2's change on going to def2-QZVPP. It isn't extrapolated to a complete basis. Transition metals' outer s and p shells, and the d shells of Ga to Br and In to I, are correlated in these valence bases with no counterpoise correction, which overbinds their saddles and complexes (by up to 26 kJ/mol, or 39%, in a few tests in MP2).", "thermal_terms": "Ideal gases at 1 bar, of rigid rotors with unscaled harmonic vibrations, each in one conformer. The entropy of modes under about 100 cm⁻¹ is damped by Grimme's formula. All the methods share these terms.", "rates": "Transition-state theory from the free reactants over each saddle, with Eckart's tunnelling. That is in series with their meeting, as hard spheres 5 Å across, and with the products' parting, by detailed balance with such a meeting (or for a single product, with its falling apart at kT/h). They're forward rates, in the limit of high pressure, with any complex in a steady state. An error of 10 kJ/mol changes one eightfold at 300 °C. The shared entropies' error can be tenfold too, and isn't in the spread."}, "known_errors": ["Against measurements on small molecules, ωB97M-V missed three of our five marks. Its reaction enthalpies are off by 7 kJ/mol on average (8%) in 27 cases with no transition metal, which passed, and by 20 (24%) in 14 with one, which missed. Its 16 rates of abstraction are off threefold on average, which passed. Its 12 other rates are off twentyfold, and their changes between like cases by 106%, which missed. The worst are its only two of transition metals: Ti(NMe2)4 with NH3 is ten million times too slow, for no known reason, and Fe(CO)4 with H2, which changes spin, 20,000 times too fast. Its 20 activation energies are off by 7 kJ/mol (42%), which missed. In that order CCSD(T), which lacks that Ti case, is off by 6%, 16%, elevenfold, eightfold and 21%. Four more cases have no calculated rate. Nearly all the rates are of silanes and germanes, and none is of Mo, W, Ru, Rh or Ir, nor of an exchange between centres, a silylation, an addition to an oxo or a transfer of O.", "In 47 random cases with a rate, most of them small, a separate search from other random starts gave one over ten times higher in 1 (2%), by 300,000 times, and over ten times lower in 2.", "DFT refines only the potential's lowest saddle for a stage, unless that fails. "], "molecules": {"ZnCl2": {"spin": "singlet", "reacting_bonds": ["Zn–Cl 2.08 Å, order 1.10"], "charges_e": ["Zn +0.56"], "dipole_D": 0.03, "symmetry_number": 2}, "N2H4": {"spin": "singlet", "reacting_bonds": ["H–N 1.02 Å, order 0.99"], "dipole_D": 2.04, "symmetry_number": 2}, "Zn(NH2NH)Cl": {"spin": "singlet", "reacting_bonds": ["Zn–N 1.80 Å, order 1.03; summed over that group's 2 donor atoms, 1.08"], "charges_e": ["Zn +0.56"], "dipole_D": 3.53, "symmetry_number": 1}, "HCl": {"spin": "singlet", "reacting_bonds": ["H–Cl 1.28 Å, order 0.99"], "dipole_D": 1.26, "symmetry_number": 1}}, "reaction_enthalpy_at_298_K_kJ_mol": {"ωB97M-V": 109.9, "PW6B95-D3(BJ)": 113.4, "PBE0-D3(BJ)": 111.9, "r²SCAN-D4": 108.6, "CCSD(T)": 106.5, "range": "6.9 kJ/mol, 6% of their mean size", "signs": "agree"}, "of_which_zero_point_kJ_mol": -14.6, "reaction_entropy_at_298_K_J_mol_K": 16.1, "ωB97M-V_reaction_free_energy_at_1_bar_kJ_mol": {"100 °C": 104.1, "200 °C": 102.4, "300 °C": 100.7, "400 °C": 98.9}, "paths": [{"whole_spin": "singlet", "tries": 72, "path": "The lowest found. A lower one may exist.", "stages": [{"no_barrier": "On the potential the free products can fall together into the reactants' complex with no barrier. ωB97X-D3(BJ) single points at 20 places on that approach, from +7 to -239 kJ/mol over those molecules in their lowest spins, show none over 4 kJ/mol, though one between two of them wouldn't show, and that functional and basis tend to bind more than ωB97M-V does."}], "lowest_complexes_found": [{"what": "the reactants' complex", "enthalpy_over_the_free_reactants_at_298_K_kJ_mol": {"ωB97M-V": -98.1, "PW6B95-D3(BJ)": -93.5, "PBE0-D3(BJ)": -99.9, "r²SCAN-D4": -103.6, "range": "10.1 kJ/mol, 10% of their mean size", "signs": "agree"}, "entropy_at_298_K_J_mol_K": -126.9, "parting": ["Zn–Cl 2.15 Å, order 0.96", "H–N 1.02 Å, order 0.97"], "forming": ["Zn–N 2.12 Å, order 0.43; summed over that group's 2 donor atoms, 0.45", "H–Cl 2.57 Å, order 0.05"], "charge_on_the_first_reactants_atoms_e": -0.22}]}], "rates": {"no_saddle": "The methods enter only by the reaction's free energy, so their agreement says nothing of the rate's error.", "°C": [100, 200, 300, 400], "log10_rate_constant_cm3_per_molecule_and_s": {"ωB97M-V": [-23.9, -20.6, -18.5, -16.9], "PW6B95-D3(BJ)": [-24.4, -21.0, -18.8, -17.2], "PBE0-D3(BJ)": [-24.2, -20.9, -18.6, -17.1], "r²SCAN-D4": [-23.8, -20.5, -18.3, -16.8], "CCSD(T)": [-23.5, -20.3, -18.2, -16.7], "range": [0.9, 0.7, 0.6, 0.5]}, "ωB97M-V_log10_chance_per_collision": [-14.6, -11.3, -9.2, -7.7], "ωB97M-V_limited_at_300_°C_by": "the products' parting, so this is only a ceiling, and the need to line up can make the real rate far lower"}, "run_times": ["search over shapes, conformers and spins, with the learned potential OrbMol-v2, 4 runs (2 to 7 atoms): 10 to 24 s each on 4 vCPUs (AMD EPYC, Intel Xeon).", "ωB97X-D3(BJ) relaxations and vibrations, and single points in four functionals, in PySCF, 3 runs (2 to 6 atoms): 8 to 63 s each on 4 vCPUs (AMD EPYC, Intel Xeon).", "ωB97X-D3(BJ) relaxations and vibrations, and single points in four functionals, in PySCF (7 atoms): 165 s on 8 vCPUs (Intel Xeon).", "search for a reaction's path, with the learned potential OrbMol-v2 (9 atoms): 174 s on 16 vCPUs (AMD EPYC).", "ωB97X-D3(BJ) single points along a path, in PySCF (9 atoms): 137 s on 8 vCPUs (AMD EPYC).", "ωB97X-D3(BJ) relaxation of a complex, its vibrations, and single points in four functionals, in PySCF (9 atoms): 245 s on 8 vCPUs (AMD EPYC).", "CCSD(T) in a triple-zeta basis, and MP2 in that and a quadruple-zeta one, in PySCF, 3 runs (2 to 6 atoms): 4 to 117 s each on 4 vCPUs (AMD EPYC, Intel Xeon).", "CCSD(T) in a triple-zeta basis, and MP2 in that and a quadruple-zeta one, in PySCF (7 atoms): 359 s on 8 vCPUs (AMD EPYC)."]}